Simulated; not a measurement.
{"reaction": "MoF5 + SiF2 → Mo(SiF3)F4", "what": "Insertion in the gas: SiF2 inserts into the Mo–F bond.", "about": "One reaction of two uncharged molecules in the gas. The first is a precursor for atomic layer or chemical vapour deposition, a fragment of one or the product of its earlier exchanges, and the other a co-reactant, etchant, by-product or radical that it may meet. Such reactions run where doses overlap, and are only analogues of those on a surface. The reaction was listed by rule, so the same pair may react faster in another way, and its molecules may never have been made. Each is taken as a monomer, though some, such as BH3 and many of Al's, dimerise. Formulas show which atoms are joined, and no multiple bonds.", "method": {"program": "PySCF 2.15.1, in Gaussian basis sets with density fitting. Elements beyond Kr have scalar-relativistic core potentials, and lighter ones no relativity.", "search": "The learned potential OrbMol-v2 searched each molecule's shapes, conformers and spins. It sought the path from random guesses with the bonds half made, and by drawing the free molecules together, and followed each saddle down on both sides. Isomers of one complex are taken to interconvert freely.", "structures": "The lowest few forms of each molecule and the lowest path's saddles were relaxed in ωB97X-D3(BJ), in def2-TZVP with def2-SVP on C and H. So were that path's intermediates, and the reactants' complex and the deepest one where the potential binds them by over 34 kJ/mol, in one whole spin. That functional also gave the harmonic vibrations (by finite differences), the dipoles, the Mayer bond orders and the Hirshfeld charges, whose free atoms are spherical, spin-restricted Hartree–Fock ones.", "energies": "Single points on those structures in def2-TZVPD, with no counterpoise correction. ωB97M-V is the main method, and each molecule has the spin that is lowest in it. Open shells are unrestricted, and so is a singlet saddle, pair's complex or molecule with a partly filled d shell, where ωB97X-D3(BJ) finds that lower. Those states were tested for stability only in that functional, from which the others start. The d⁰ molecules of Cr, Ru and Os were tested too, unless a doubt says otherwise, but are taken as open shells only where all four functionals prefer that by 8 kJ/mol or more, since exact exchange favours it. Other singlet molecules are restricted and untested. r²SCAN has no exact exchange, and usually puts barriers too low. Spin–orbit coupling is left out, but for the levels of free O, OH and halogen atoms, which are from separate first-order PBE0 runs in our DFT code.", "CCSD(T)": "On restricted Hartree–Fock orbitals with a frozen core, in def2-TZVPP, plus MP2's change on going to def2-QZVPP. It isn't extrapolated to a complete basis. Transition metals' outer s and p shells, and the d shells of Ga to Br and In to I, are correlated in these valence bases with no counterpoise correction, which overbinds their saddles and complexes (by up to 26 kJ/mol, or 39%, in a few tests in MP2).", "thermal_terms": "Ideal gases at 1 bar, of rigid rotors with unscaled harmonic vibrations, each in one conformer. The entropy of modes under about 100 cm⁻¹ is damped by Grimme's formula. All the methods share these terms.", "rates": "Transition-state theory from the free reactants over each saddle, with Eckart's tunnelling. That is in series with their meeting, as hard spheres 5 Å across, and with the products' parting, by detailed balance with such a meeting (or for a single product, with its falling apart at kT/h). They're forward rates, in the limit of high pressure, with any complex in a steady state. An error of 10 kJ/mol changes one eightfold at 300 °C. The shared entropies' error can be tenfold too, and isn't in the spread."}, "known_errors": ["Against measurements on small molecules, ωB97M-V missed three of our five marks. Its reaction enthalpies are off by 7 kJ/mol on average (8%) in 27 cases with no transition metal, which passed, and by 20 (24%) in 14 with one, which missed. Its 16 rates of abstraction are off threefold on average, which passed. Its 12 other rates are off twentyfold, and their changes between like cases by 106%, which missed. The worst are its only two of transition metals: Ti(NMe2)4 with NH3 is ten million times too slow, for no known reason, and Fe(CO)4 with H2, which changes spin, 20,000 times too fast. Its 20 activation energies are off by 7 kJ/mol (42%), which missed. In that order CCSD(T), which lacks that Ti case, is off by 6%, 16%, elevenfold, eightfold and 21%. Four more cases have no calculated rate. Nearly all the rates are of silanes and germanes, and none is of Mo, W, Ru, Rh or Ir, nor of an exchange between centres, a silylation, an addition to an oxo or a transfer of O.", "In 47 random cases with a rate, most of them small, a separate search from other random starts gave one over ten times higher in 1 (2%), by 300,000 times, and over ten times lower in 2.", "DFT refines only the potential's lowest saddle for a stage, unless that fails. "], "molecules": {"MoF5": {"spin": "doublet", "reacting_bonds": ["Mo–F 1.81 Å, order 0.96"], "charges_e": ["Mo +1.08"], "dipole_D": 0.73, "symmetry_number": 2}, "SiF2": {"spin": "singlet", "dipole_D": 1.09, "symmetry_number": 2}, "Mo(SiF3)F4": {"spin": "doublet", "reacting_bonds": ["Mo–Si 2.51 Å, order 0.95", "Si–F 1.57 Å, order 1.21"], "charges_e": ["Mo +0.88", "Si +0.48"], "dipole_D": 0.63, "symmetry_number": 2}}, "the_parted_bond_in_the_product": "Mo–F 3.46 Å, order 0.00", "reaction_enthalpy_at_298_K_kJ_mol": {"ωB97M-V": -182.2, "PW6B95-D3(BJ)": -189.5, "PBE0-D3(BJ)": -198.1, "r²SCAN-D4": -200.8, "CCSD(T)": -200.2, "range": "18.6 kJ/mol, 10% of their mean size", "signs": "agree"}, "of_which_zero_point_kJ_mol": 8.8, "reaction_entropy_at_298_K_J_mol_K": -168.1, "ωB97M-V_reaction_free_energy_at_1_bar_kJ_mol": {"100 °C": -118.9, "200 °C": -101.5, "300 °C": -84.1, "400 °C": -66.9}, "paths": [{"whole_spin": "doublet", "tries": 64, "path": "The lowest found. A lower one may exist.", "stages": [{"no_saddle_in_DFT": "On the potential the free reactants can fall together into the product with no barrier. ωB97X-D3(BJ) single points at 24 places on that approach, from +7 to -214 kJ/mol over those molecules in their lowest spins, rise by 8 kJ/mol, so there may be a barrier of up to about that, but a search from their top found no saddle of this reaction."}], "lowest_complexes_found": [{"what": "the reactants' complex", "enthalpy_over_the_free_reactants_at_298_K_kJ_mol": {"ωB97M-V": -66.4, "PW6B95-D3(BJ)": -63.9, "PBE0-D3(BJ)": -57.0, "r²SCAN-D4": -67.7, "range": "10.7 kJ/mol, 17% of their mean size", "signs": "agree"}, "entropy_at_298_K_J_mol_K": -175.3, "parting": ["Mo–F 2.08 Å, order 0.40"], "forming": ["Mo–Si 3.11 Å, order 0.06", "Si–F 1.88 Å, order 0.53"], "other_bonds_between_the_two": ["Mo–F 2.08 Å, order 0.40"], "charge_on_the_first_reactants_atoms_e": 0.07, "spin_on_them": 0.97}]}], "rates": {"no_saddle": "The methods enter only by the reaction's free energy, so their agreement says nothing of the rate's error.", "°C": [100, 200, 300, 400], "log10_rate_constant_cm3_per_molecule_and_s": {"hard spheres": [-9.5, -9.5, -9.4, -9.4]}, "ωB97M-V_log10_chance_per_collision": [0.0, 0.0, 0.0, 0.0], "ωB97M-V_limited_at_300_°C_by": "the reactants' meeting, so this is only a ceiling, and the need to line up can make the real rate far lower"}, "doubts": ["A single product has to lose its energy in collisions, so at a reactor's low pressure the rate can be far lower, or the product may fall apart in another way.", "Some of these results are doubtful; see the notes after them."], "notes_on_the_results": {"doubts": ["A stage of the doublet path has no saddle in DFT, and its rate takes that stage to be no bottleneck."]}, "run_times": ["search over shapes, conformers and spins, with the learned potential OrbMol-v2, 3 runs (3 to 9 atoms): 10 to 24 s each on 4 vCPUs (AMD EPYC, Intel Xeon).", "ωB97X-D3(BJ) relaxations and vibrations, and single points in four functionals, in PySCF, 2 runs (6 to 9 atoms): 1,001 to 1,654 s each on 16 vCPUs (AMD EPYC).", "ωB97X-D3(BJ) relaxations and vibrations, and single points in four functionals, in PySCF (3 atoms): 40 s on 4 vCPUs (AMD EPYC).", "search for a reaction's path, with the learned potential OrbMol-v2 (9 atoms): 197 s on 16 vCPUs (AMD EPYC).", "ωB97X-D3(BJ) single points along a path, and a saddle search from its top, in PySCF (9 atoms): 3,010 s on 16 vCPUs (AMD EPYC).", "ωB97X-D3(BJ) relaxation of a complex, its vibrations, and single points in four functionals, in PySCF (9 atoms): 858 s on 16 vCPUs (AMD EPYC).", "CCSD(T) in a triple-zeta basis, and MP2 in that and a quadruple-zeta one, in PySCF (6 atoms): 2,412 s on 16 vCPUs (AMD EPYC).", "CCSD(T) in a triple-zeta basis, and MP2 in that and a quadruple-zeta one, in PySCF (3 atoms): 43 s on 4 vCPUs (AMD EPYC).", "CCSD(T) in a triple-zeta basis, and MP2 in that and a quadruple-zeta one, in PySCF (9 atoms): 7,243 s on 32 vCPUs (AMD EPYC)."]}